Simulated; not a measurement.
{"formula": "CaPtGeSi", "space_group": "Cmcm", "property": "orbital make-up of the electronic states", "method": {"name": "r²SCAN, with Löwdin's projections of the states", "program": "our DFT code", "known_error": "In our tests on 61 crystals, our DFT code and VASP agreed within 0.05 eV on a centre and 1 point on a share nine times in ten, but another choice of orbitals often changes a share by 10 to 60% of itself, and typically moves a centre by 0.1 eV, or by 0.3 for an early metal's d and 0.7 for a metal's p."}, "notes": ["Our DFT code projects the states on free atoms' orbitals, made orthogonal by Löwdin's method, and our own script averages over energy, so counts and shares are approximate.", "A shell's centre is the mean energy of the middle 80% of its filled states, over all its element's atoms, and its marks are the means around their 10% and 90% points. Its count includes its share of the bonds, so a formally empty shell has one too.", "Energies are from the Fermi level, and states are counted down to −12 eV, or −17 for Ge 4s, Ge 4p and Si 3p. A shell may have gaps between its marks, so its centre is a mean and needn't be a level. Weight in a distant band can pull a mark far out, and the centre too.", "Densities of states are of both spins, and are converged to about 5%, except beside narrow peaks and in dips. Those at the Fermi level are averaged over about 0.1 eV, so beside a steep edge they take in its tail.", "The rest of the states lies in shells that aren't named, such as most elements' outer s, or in no orbital, as between the atoms. Most metals' empty p shells aren't projected on, so their neighbours' counts and shares take in part of that weight.", "The empty d shell of Ca is projected on for the shares, and not for the counts.", "The d shell of Ca is wide enough to take in part of the neighbours' states, so its weight at the Fermi level can be too high.", "These states are calculated without spin–orbit coupling, which would split Pt 5d."], "values": {"filled_shells": {"Pt 5d": {"electrons_per_atom": 9.0, "centre_eV": -4.54, "lower_mark_eV": -6.6, "upper_mark_eV": -2.4}, "Ge 4s": {"electrons_per_atom": 1.5, "centre_eV": -8.97, "lower_mark_eV": -11.2, "upper_mark_eV": -3.5}, "Ge 4p": {"electrons_per_atom": 3.2, "centre_eV": -3.13, "lower_mark_eV": -7.2, "upper_mark_eV": -0.7}, "Si 3p": {"electrons_per_atom": 3.0, "centre_eV": -4.17, "lower_mark_eV": -8.1, "upper_mark_eV": -0.7}}, "states_at_the_fermi_level_per_eV_per_atom": 0.35, "mean_states_per_eV_per_atom_in_ranges_from_the_fermi_level": {"−1.5 to 0 eV": 0.39, "−0.3 to 0 eV": 0.37, "0 to 0.3 eV": 0.32, "0 to 1.5 eV": 0.28}, "shares_at_the_fermi_level_percent": {"Si 3p": 24, "Ge 4p": 23, "Ca 3d": 20, "Pt 5d": 18, "Ge 4s": 4, "the rest": 12}, "states_at_the_fermi_level_per_eV_per_atom_of_its_element": {"Ca 3d": 0.28, "Pt 5d": 0.25, "Ge 4s": 0.055, "Ge 4p": 0.32, "Si 3p": 0.33}}, "structure": {"cell": {"a": 4.268, "b": 17.722, "c": 4.095}, "sites": [["Ca", "4c", 0, 0.1076, 0.25], ["Pt", "4c", 0, 0.3198, 0.25], ["Ge", "4c", 0, 0.4599, 0.25], ["Si", "4c", 0, 0.7519, 0.25]], "relaxed_in": "r²SCAN", "starting_structure": "a guess, made by putting other elements into another crystal's structure, and relaxing or resizing it with learned potentials"}, "ground_state": {"method": "r²SCAN", "program": "our DFT code", "energy_above_hull_meV_per_atom": 0, "magnetic_order": "none"}, "notes_on_the_results": {"notes": ["Within 1.5 eV of the Fermi level the density of states, per eV and atom and averaged over about 0.1 eV, is highest (0.43) at the lower end of that range. Within 1.5 eV of the Fermi level it is lowest (0.24) at +1.15 eV."]}, "run_times": {"this_property": ["Our DFT code, r²SCAN single point with density of states, 2 runs (8 atoms, 9×9×9 k-mesh, 16×16×16 k-mesh for the density of states): 31 to 32 s each on 16 vCPUs (AMD EPYC).", "Of these, the runs added for the analysis of the shells (methods run: r²SCAN) used 8.5 vCPU-minutes.", "Of these, the runs added for the analysis of the Fermi level (methods run: r²SCAN) used 8.3 vCPU-minutes.", "A calculation may also rest on runs that weren't added for it."]}}